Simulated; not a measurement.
{"material": "Fm-3m SrO(100) on R-3 CaSnF₆(11-20)", "family": "junctions of semiconductors and insulators", "design": {"substrate": "CaSnF6", "film": "SrO", "fit": 1}, "method": "One abrupt interface between two stoichiometric slabs in vacuum, at 0 K, with the film strained to the substrate. Indices are on the axes of each space group's standard setting. Each crystal was relaxed beforehand in r²SCAN+rVV10 in VASP. The learned potential PET-MAD ranked its faces and endings, and with D3 chose the arrangement, and but for magnetic metals and some other magnets set the film's thinning and inner displacements and each slab's far face, which DFT holds as they are. r²SCAN+rVV10 in our DFT code (PAW, 480 eV, dipole correction) relaxed up to 6 Å on each side of the interface, and the same atoms of each slab alone, for up to three pairs of endings. The values are those of the pair with the highest work of separation less the cost of its two cuts, which is the potential's less what the bare slabs gain in DFT. Band edges are those of the unstrained bulk crystals in HSE06, plus any spin–orbit shift from r²SCAN in VASP, lined up by the atoms' potentials in each slab's middle, and followed to the interface along any field there.", "check_against_measurements": {"summary": "The valence offsets were compared with published measurements on 103 pairs, whatever face was measured, and the conduction offsets on 40, many of them derived from measured gaps. They were 0.91 and 0.93 eV off (root mean square). Half of the valence offsets were within 0.38 eV, but 19 missed by over 1 eV, and the worst by 3.9 eV. Sorted afterwards, those with a face that is said to be made neutral by a partly filled plane, or with a warning of a field, did no better than predicting no change, and those with a gap of over 6 eV were about 1.2 eV off. The work and the dipole are unchecked. About a fifth of the library was added after this comparison: most of its magnets, ordered alloys and semimetals, every crystal of over 24 atoms, and those with Pr, Nd or a noble gas.", "properties": {"valence offset": {"bar": "missed, with a mean error in a change of 0.92 eV, against a bar of 0.35 and 1.76 for predicting no change", "least_change_taken_as_resolved": "0.95 eV"}, "conduction offset": {"bar": "missed, with a mean error in a change of 0.70 eV, against a bar of 0.35 and 1.42 for predicting no change", "least_change_taken_as_resolved": "0.95 eV"}}}, "known_limit": "Our DFT code often warns that a k-mesh, which is shifted off Γ, lacks the crystal's symmetry. For 107 bulk crystals with that warning, the HSE06 gaps were within 0.1 eV of VASP's. Its effect on the slabs is untested.", "warnings": ["Nothing tests how far the two crystals would react in time, or whether this interface could be grown. Other faces, endings or oxygen contents can give very different values."], "caution": "Some of these results are doubtful; see the notes after them.", "substrate": {"formula": "CaSnF6", "space_group": "R-3", "lattice_lengths_A": [5.176, 5.176, 15.222], "face": "(11-20)", "cells_in_the_ending": 1, "outer_planes_before_relaxing": "F, F₂ at 0.8 Å, CaSn at 1.6 Å, F₃ at 2.5 Å (the cut goes through a plane of F₃, and leaves it partly filled, with F)", "on_the_relaxed_bare_face": "each element's outermost atom lies at a depth of 0.0 Å for F, 1.5 Å for Sn and 1.7 Å for Ca", "hse06_gap_eV": 7.97, "r2scan_rvv10_gap_without_spin_orbit_coupling_eV": 6.47, "spin_orbit_coupling_included": true, "bare_ionisation_energy_eV": 11.72, "bare_electron_affinity_eV": 3.75}, "film": {"formula": "SrO", "space_group": "Fm-3m", "lattice_lengths_A": [5.149, 5.149, 5.149], "face": "(100)", "cells_in_the_ending": 1, "outer_planes_before_relaxing": "SrO, SrO at 2.6 Å", "on_the_relaxed_bare_face": "each element's outermost atom lies at a depth of 0.0 Å for Sr and 0.1 Å for O", "note": "The lattice lengths are the unstrained crystal's, and the bare levels the strained film's.", "hse06_gap_eV": 4.77, "r2scan_rvv10_gap_without_spin_orbit_coupling_eV": 3.75, "spin_orbit_coupling_included": true, "bare_ionisation_energy_eV": 4.72, "bare_electron_affinity_eV": -0.05}, "fit": "7 cells of SrO(100) on 2 of CaSnF₆(11-20), with [013] along [2-201], in 91.0 Å² and 210 atoms; the film is strained by +2.5% and −4.3% in the plane and +0.6% along its normal", "values": {"valence_offset_eV": 6.38, "conduction_offset_eV": 3.19, "work_of_separation_J_per_m2": 0.55, "shortest_distance_across_A": 2.16, "interface_dipole_eV": -0.61, "alignment": "staggered (type II), with the lower conduction edge in CaSnF₆ and the higher valence edge in SrO"}, "standard_errors": {}, "definitions": {"valence_offset_eV": "The film's valence edge less the substrate's.", "conduction_offset_eV": "The film's conduction edge less the substrate's.", "work_of_separation_J_per_m2": "The energy to part the interface into two relaxed slabs, with the film still strained.", "shortest_distance_across_A": "The shortest distance between an atom of the substrate and one of the film.", "interface_dipole_eV": "How far joining raises the film's levels against the substrate's, from where a common vacuum level puts them."}, "search": ["the learned potential PET-MAD, with D3's dispersion, relaxed 32 placings, and has a work of separation of 0.86 J/m² for this one", "CaSnF₆ ends, before relaxing and in one cell of its face, in F, F₂ at 0.8 Å, CaSn at 1.6 Å, F₃ at 2.5 Å (the cut goes through a plane of F₃, and leaves it partly filled, with F)", "SrO ends, before relaxing and in one cell of its face, in SrO, SrO at 2.6 Å"], "other_endings": [], "bonding": "shortest distance across 2.16 Å (O–Ca, the film's atom first); contacts within 1.17 times their covalent radii and 0.7 Å of both atoms' shortest: O–Ca 1.1 per nm² at 2.16 Å, Sr–F 6.6 per nm² at 2.50–2.72 Å", "structure": {"cell_A": [[1.338, 7.725, 0.0], [-11.777, 0.0, 0.0], [0.0, 0.0, 50.4]], "symbols": "F F F Ca Sn F F F F F F Ca Sn F F F F F F Ca Sn F F F F F F Ca Sn F F F F F F Ca Sn F F F F F F Ca Sn F F F F F F Ca Sn F F F F F F Ca Sn F F F F F F Ca Sn F F F F F F Ca Sn F F F F F F Ca Sn F F F F F F Ca Sn F F F F F F Ca Sn F F F F F F Ca Sn F F F Sr O Sr O Sr O Sr O Sr O Sr O Sr O Sr O Sr O Sr O Sr O Sr O Sr O Sr O Sr O Sr O Sr O Sr O Sr O Sr O Sr O Sr O Sr O Sr O Sr O Sr O Sr O Sr O Sr O Sr O Sr O Sr O Sr O Sr O Sr O Sr O Sr O Sr O Sr O Sr O Sr O Sr O Sr O Sr O Sr O Sr O Sr O Sr O Sr O", "substrate_atoms": 112, "positions_from_the_learned_potential_A": [[-0.14, 2.28, 7.37], [-3.47, 3.15, 7.8], [0.85, 5.52, 7.8], [-5.92, 0.17, 8.52], [-5.15, 3.66, 8.58], [-5.34, 1.98, 9.72], [-1.01, 4.22, 9.3], [-2.66, 7.22, 9.41], [-4.21, 4.42, 10.16], [0.02, 7.12, 10.11], [-2.58, 1.72, 10.29], [-2.29, 3.78, 11.1], [-1.63, 7.68, 11.06], [-1.89, 5.88, 11.78], [-4.62, 0.51, 11.97], [-0.37, 3.27, 12.19], [-1.89, 0.48, 12.63], [-3.51, 3.27, 12.95], [0.97, 5.65, 12.96], [-4.55, 7.73, 13.75], [-5.22, 3.86, 13.75], [-5.52, 2.08, 14.54], [-1.04, 4.46, 14.55], [-2.62, 7.14, 14.74], [-4.21, 4.45, 15.35], [0.1, 7.13, 15.54], [-2.64, 1.79, 15.54], [-2.28, 3.86, 16.34], [-1.61, 7.73, 16.34], [-1.91, 5.94, 17.13], [-4.65, 0.6, 17.14], [-0.34, 3.27, 17.33], [-1.94, 0.59, 17.93], [-3.51, 3.27, 18.13], [0.97, 5.65, 18.13], [-4.55, 7.73, 18.93], [-5.22, 3.86, 18.93], [-5.54, 2.08, 19.76], [-1.01, 4.48, 19.78], [-2.83, 7.01, 20.28], [-4.21, 4.37, 20.56], [0.03, 7.05, 21.0], [-2.87, 1.56, 21.1], [-2.28, 3.68, 21.41], [-1.79, 7.5, 21.86], [-1.8, 5.62, 22.46], [-4.66, 0.25, 22.99], [-0.5, 2.75, 22.46], [-1.93, 0.08, 23.41], [-3.54, 3.37, 23.27], [-10.9, 4.77, 23.98], [-5.04, 7.55, 24.56], [-5.16, 4.14, 24.03], [-5.41, 2.42, 25.01], [-0.93, 3.02, 25.14], [-3.98, 5.41, 25.08], [-6.03, 2.28, 7.37], [-9.36, 3.15, 7.8], [-5.04, 5.52, 7.8], [-0.03, 0.17, 8.52], [-11.04, 3.66, 8.58], [-11.23, 1.98, 9.72], [-6.9, 4.22, 9.3], [-8.55, 7.22, 9.41], [-10.1, 4.42, 10.16], [-5.87, 7.12, 10.11], [-8.46, 1.72, 10.29], [-8.17, 3.78, 11.1], [-7.52, 7.68, 11.06], [-7.78, 5.88, 11.78], [-10.51, 0.51, 11.97], [-6.26, 3.27, 12.19], [-7.78, 0.48, 12.63], [-9.4, 3.27, 12.95], [-4.91, 5.65, 12.96], [-10.44, 7.73, 13.75], [-11.11, 3.86, 13.75], [-11.41, 2.08, 14.54], [-6.93, 4.46, 14.55], [-8.5, 7.14, 14.74], [-10.1, 4.45, 15.35], [-5.79, 7.13, 15.54], [-8.53, 1.79, 15.54], [-8.16, 3.86, 16.34], [-7.49, 7.73, 16.34], [-7.8, 5.94, 17.13], [-10.54, 0.6, 17.14], [-6.23, 3.27, 17.33], [-7.82, 0.59, 17.93], [-9.4, 3.27, 18.13], [-4.91, 5.65, 18.13], [-10.44, 7.73, 18.93], [-11.11, 3.86, 18.93], [0.34, 2.09, 19.73], [-6.9, 4.48, 19.77], [-8.44, 6.97, 19.75], [-10.15, 4.47, 20.58], [-5.78, 6.96, 20.69], [-8.37, 1.63, 20.61], [-8.16, 3.71, 21.4], [-7.49, 7.6, 21.36], [-8.25, 5.92, 22.26], [-10.65, 0.51, 21.82], [-6.38, 3.32, 22.69], [-8.12, 0.36, 23.14], [-9.54, 2.75, 22.87], [-5.25, 5.8, 22.96], [-10.45, 6.71, 22.96], [-11.12, 2.74, 24.05], [-11.2, 0.75, 24.37], [-6.68, 4.93, 25.02], [-9.8, 2.79, 25.49], [-3.16, 6.46, 43.03], [-4.38, 4.25, 42.96], [-4.38, 4.25, 40.47], [-3.16, 6.46, 40.47], [-3.16, 6.46, 37.88], [-4.38, 4.25, 37.88], [-4.38, 4.25, 35.3], [-3.16, 6.46, 35.3], [-3.16, 6.46, 32.71], [-4.38, 4.25, 32.71], [-4.37, 4.24, 30.11], [-3.21, 6.47, 30.11], [-3.09, 6.38, 27.44], [-4.4, 4.24, 27.72], [-6.71, 5.35, 43.03], [-7.94, 3.14, 42.96], [-7.94, 3.15, 40.47], [-6.71, 5.36, 40.47], [-6.71, 5.35, 37.88], [-7.94, 3.15, 37.88], [-7.94, 3.15, 35.3], [-6.71, 5.35, 35.3], [-6.71, 5.35, 32.71], [-7.94, 3.15, 32.71], [-7.95, 3.15, 30.12], [-6.69, 5.4, 30.14], [-6.77, 5.32, 27.46], [-7.9, 3.12, 27.75], [-10.27, 4.25, 43.03], [0.29, 2.04, 42.96], [0.29, 2.04, 40.47], [-10.27, 4.25, 40.47], [-10.27, 4.25, 37.88], [0.29, 2.04, 37.88], [0.29, 2.04, 35.3], [-10.27, 4.25, 35.3], [-10.27, 4.25, 32.71], [0.29, 2.04, 32.71], [0.28, 2.04, 30.13], [-10.27, 4.26, 30.16], [-10.28, 4.26, 27.51], [0.26, 2.01, 27.76], [-2.05, 3.14, 43.03], [-3.27, 0.93, 42.96], [-3.27, 0.94, 40.47], [-2.05, 3.15, 40.47], [-2.05, 3.15, 37.88], [-3.27, 0.94, 37.88], [-3.27, 0.94, 35.3], [-2.05, 3.15, 35.3], [-2.05, 3.15, 32.71], [-3.27, 0.94, 32.71], [-3.26, 0.94, 30.08], [-2.05, 3.14, 30.18], [-2.02, 3.12, 27.42], [-3.28, 0.9, 27.64], [-5.6, 2.04, 43.03], [-5.49, 7.56, 42.96], [-5.49, 7.56, 40.47], [-5.61, 2.04, 40.47], [-5.6, 2.04, 37.88], [-5.49, 7.56, 37.88], [-5.49, 7.56, 35.3], [-5.6, 2.04, 35.3], [-5.6, 2.04, 32.71], [-5.49, 7.56, 32.71], [-5.5, 7.56, 30.15], [-5.62, 2.0, 30.16], [-5.58, 2.08, 27.5], [-5.44, 7.61, 26.76], [-9.16, 0.94, 43.03], [-9.04, 6.45, 42.96], [-9.04, 6.46, 40.47], [-9.16, 0.94, 40.47], [-9.16, 0.94, 37.88], [-9.04, 6.46, 37.88], [-9.04, 6.46, 35.3], [-9.16, 0.94, 35.3], [-9.16, 0.94, 32.71], [-9.04, 6.46, 32.71], [-9.04, 6.48, 30.08], [-9.11, 0.92, 30.15], [-9.24, 1.02, 27.34], [-9.03, 6.47, 27.62], [0.4, 7.56, 43.03], [-0.82, 5.35, 42.96], [-0.82, 5.35, 40.47], [0.4, 7.56, 40.47], [0.4, 7.56, 37.88], [-0.82, 5.35, 37.88], [-0.82, 5.35, 35.3], [0.4, 7.56, 35.3], [0.4, 7.56, 32.71], [-0.82, 5.35, 32.71], [-0.82, 5.34, 30.1], [0.39, 7.55, 30.15], [0.4, 7.57, 27.51], [-0.82, 5.36, 27.66]], "relaxed_positions_A": [[-0.14, 2.28, 7.37], [-3.47, 3.15, 7.8], [0.85, 5.52, 7.8], [-5.92, 0.17, 8.52], [-5.15, 3.66, 8.58], [-5.34, 1.98, 9.72], [-1.01, 4.22, 9.3], [-2.66, 7.22, 9.41], [-4.21, 4.42, 10.16], [0.02, 7.12, 10.11], [-2.58, 1.72, 10.29], [-2.29, 3.78, 11.1], [-1.63, 7.68, 11.06], [-1.89, 5.88, 11.78], [-4.62, 0.51, 11.97], [-0.37, 3.27, 12.19], [-1.89, 0.48, 12.63], [-3.51, 3.27, 12.95], [0.97, 5.65, 12.96], [-4.55, 7.73, 13.75], [-5.22, 3.86, 13.75], [-5.52, 2.08, 14.54], [-1.04, 4.46, 14.55], [-2.62, 7.14, 14.74], [-4.21, 4.45, 15.35], [0.1, 7.13, 15.54], [-2.64, 1.79, 15.54], [-2.28, 3.86, 16.34], [-1.61, 7.73, 16.34], [-1.91, 5.94, 17.13], [-4.65, 0.6, 17.14], [-0.34, 3.27, 17.33], [-1.94, 0.59, 17.93], [-3.51, 3.27, 18.13], [0.97, 5.65, 18.13], [-4.55, 7.73, 18.93], [-5.22, 3.86, 18.93], [-5.51, 2.07, 19.7], [-1.02, 4.44, 19.76], [-2.76, 7.06, 20.14], [-4.18, 4.39, 20.5], [0.04, 7.1, 20.93], [-2.85, 1.62, 20.97], [-2.27, 3.71, 21.51], [-1.78, 7.58, 21.77], [-1.78, 5.71, 22.37], [-4.71, 0.31, 22.79], [-0.47, 2.76, 22.41], [-1.95, 0.2, 23.32], [-3.56, 3.39, 23.27], [-10.92, 4.81, 23.84], [-5.01, 7.61, 24.57], [-5.16, 4.18, 24.11], [-5.44, 2.4, 24.96], [-1.02, 3.11, 25.01], [-3.92, 5.5, 25.01], [-6.03, 2.28, 7.37], [-9.36, 3.15, 7.8], [-5.04, 5.52, 7.8], [-0.03, 0.17, 8.52], [-11.04, 3.66, 8.58], [-11.23, 1.98, 9.72], [-6.9, 4.22, 9.3], [-8.55, 7.22, 9.41], [-10.1, 4.42, 10.16], [-5.87, 7.12, 10.11], [-8.46, 1.72, 10.29], [-8.17, 3.78, 11.1], [-7.52, 7.68, 11.06], [-7.78, 5.88, 11.78], [-10.51, 0.51, 11.97], [-6.26, 3.27, 12.19], [-7.78, 0.48, 12.63], [-9.4, 3.27, 12.95], [-4.91, 5.65, 12.96], [-10.44, 7.73, 13.75], [-11.11, 3.86, 13.75], [-11.41, 2.08, 14.54], [-6.93, 4.46, 14.55], [-8.5, 7.14, 14.74], [-10.1, 4.45, 15.35], [-5.79, 7.13, 15.54], [-8.53, 1.79, 15.54], [-8.16, 3.86, 16.34], [-7.49, 7.73, 16.34], [-7.8, 5.94, 17.13], [-10.54, 0.6, 17.14], [-6.23, 3.27, 17.33], [-7.82, 0.59, 17.93], [-9.4, 3.27, 18.13], [-4.91, 5.65, 18.13], [-10.44, 7.73, 18.93], [-11.11, 3.86, 18.93], [0.36, 2.07, 19.66], [-6.92, 4.41, 19.75], [-8.41, 7.03, 19.68], [-10.1, 4.45, 20.53], [-5.82, 6.95, 20.61], [-8.34, 1.64, 20.6], [-8.14, 3.7, 21.51], [-7.5, 7.61, 21.34], [-8.28, 5.94, 22.2], [-10.68, 0.5, 21.74], [-6.32, 3.36, 22.68], [-8.11, 0.37, 23.09], [-9.59, 2.71, 22.83], [-5.27, 5.79, 22.94], [-10.46, 6.8, 23.04], [-11.15, 2.8, 24.06], [-11.22, 0.81, 24.34], [-6.72, 4.97, 24.98], [-9.78, 2.88, 25.43], [-3.16, 6.46, 42.96], [-4.38, 4.25, 42.89], [-4.39, 4.26, 40.4], [-3.16, 6.47, 40.4], [-3.16, 6.46, 37.81], [-4.38, 4.26, 37.81], [-4.38, 4.26, 35.22], [-3.16, 6.46, 35.22], [-3.16, 6.46, 32.63], [-4.38, 4.26, 32.63], [-4.38, 4.24, 30.03], [-3.21, 6.47, 29.99], [-3.08, 6.4, 27.42], [-4.43, 4.24, 27.56], [-6.72, 5.36, 42.96], [-7.94, 3.15, 42.89], [-7.94, 3.15, 40.4], [-6.72, 5.36, 40.4], [-6.72, 5.36, 37.81], [-7.94, 3.15, 37.81], [-7.94, 3.15, 35.22], [-6.72, 5.36, 35.22], [-6.72, 5.36, 32.63], [-7.94, 3.15, 32.63], [-7.94, 3.16, 30.07], [-6.69, 5.41, 30.03], [-6.79, 5.34, 27.45], [-7.9, 3.15, 27.68], [-10.27, 4.26, 42.96], [0.28, 2.04, 42.89], [0.28, 2.05, 40.4], [-10.28, 4.26, 40.4], [-10.27, 4.26, 37.81], [0.28, 2.05, 37.81], [0.28, 2.05, 35.22], [-10.27, 4.26, 35.22], [-10.27, 4.26, 32.63], [0.28, 2.05, 32.63], [0.27, 2.05, 30.06], [-10.27, 4.27, 30.06], [-10.27, 4.28, 27.52], [0.26, 2.03, 27.64], [-2.05, 3.15, 42.96], [-3.28, 0.94, 42.89], [-3.28, 0.95, 40.4], [-2.05, 3.15, 40.4], [-2.05, 3.15, 37.81], [-3.28, 0.95, 37.81], [-3.28, 0.95, 35.22], [-2.05, 3.15, 35.22], [-2.05, 3.15, 32.63], [-3.28, 0.95, 32.63], [-3.27, 0.94, 30.04], [-2.06, 3.15, 30.04], [-2.03, 3.13, 27.39], [-3.28, 0.91, 27.57], [-5.61, 2.05, 42.96], [-5.49, 7.56, 42.89], [-5.49, 7.57, 40.4], [-5.61, 2.05, 40.4], [-5.61, 2.05, 37.81], [-5.49, 7.57, 37.81], [-5.49, 7.57, 35.22], [-5.61, 2.05, 35.22], [-5.61, 2.05, 32.63], [-5.49, 7.57, 32.63], [-5.5, 7.57, 30.12], [-5.62, 2.01, 30.06], [-5.59, 2.08, 27.49], [-5.44, 7.63, 26.69], [-9.17, 0.94, 42.96], [-9.05, 6.46, 42.89], [-9.05, 6.46, 40.4], [-9.17, 0.95, 40.4], [-9.16, 0.95, 37.81], [-9.05, 6.46, 37.81], [-9.05, 6.46, 35.22], [-9.16, 0.95, 35.22], [-9.16, 0.95, 32.63], [-9.05, 6.46, 32.63], [-9.05, 6.48, 30.04], [-9.11, 0.93, 30.0], [-9.24, 1.04, 27.36], [-9.05, 6.49, 27.55], [0.39, 7.57, 42.96], [-0.83, 5.36, 42.89], [-0.83, 5.36, 40.4], [0.39, 7.57, 40.4], [0.4, 7.57, 37.81], [-0.83, 5.36, 37.81], [-0.83, 5.36, 35.22], [0.4, 7.57, 35.22], [0.4, 7.57, 32.63], [-0.83, 5.36, 32.63], [-0.83, 5.35, 30.05], [0.39, 7.56, 30.04], [0.39, 7.58, 27.5], [-0.82, 5.37, 27.59]], "largest_force_eV_per_A": 0.056}, "notes_on_the_results": {"warnings": ["CaSnF₆'s bare levels, and so the dipole, are those of its partly filled plane, and may be far from a real surface's. So may the line-up, where the crystals hardly bond.", "The joined cell has rearranged, moving an atom of F in CaSnF₆ by 1.6 Å, and another search could end elsewhere.", "The crystals have begun to react or mix, and the values include that. These atoms have lost at least half of their shortest bonds to their own crystal, and are bonded to the other: 1 F of CaSnF₆ (from Ca to Sr)."]}, "run_times": ["structure search with the learned potential PET-MAD and D3 (210 atoms): 664 s on 16 vCPUs (AMD EPYC).", "r²SCAN+rVV10 potentials and edges of a bulk crystal in our DFT code, 2 runs (2 to 8 atoms): 6 s each on 16 vCPUs (AMD EPYC, Intel Xeon).", "HSE06 band edges of a bulk crystal in our DFT code, 2 runs (2 to 8 atoms): 6 to 7 s each on 16 vCPUs (AMD EPYC, Intel Xeon).", "r²SCAN+rVV10 relaxation of a slab in our DFT code, 3 runs (98 to 210 atoms): 39 to 530 s each on 16 vCPUs (AMD EPYC, Intel Xeon).", "r²SCAN+rVV10 single point of a slab in our DFT code, 3 runs (98 to 210 atoms): 25 to 322 s each on 16 vCPUs (AMD EPYC)."]}